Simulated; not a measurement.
{"series": "Core-level shifts of the host's atoms around a guest on a site of Cd in zinc-blende CdTe", "what_changes": "the guest and the charge, and with them at times the shape or the kind of site", "about": "These values are gathered from the members' own records, and the series may have further members that aren't given here. A pair of members is compared in the methods that have both. The methods disagree on it if two put it in opposite orders, each by more than any stated margin, and it's otherwise too close to tell if one is within that margin. Signs are counted likewise. A percentage is null where the mean size is within the margin. Agreement between methods doesn't show that they're right.", "quantities": [{"quantity": "the Te 3d shift of the defect's own Te, or else of the one whose bonds it changes most, or if our count of bonds finds none, of the one within 5.5 Å that has the largest initial-state shift, against its own site in the perfect crystal (or, if it's on none, the mean of the sites), in eV", "methods_and_checks": ["Each is a ΔSCF shift in VASP, with a whole core hole, on r²SCAN's structure in a cell of 216 sites, and is positive for a higher binding energy. A small v is a vacancy. This method missed its lab check: r²SCAN's shifts of hosts' atoms were a mean 56% off those measured for the same bonds at surfaces, at interfaces and in films, mostly too large at charged defects and too small at neutral ones, and its shifts of guests were 89% off. That of Si–H in silicon had the wrong sign, and no metal's line was checked."]}, {"quantity": "the Cd 3d shift of the defect's own Cd, or else of the one whose bonds it changes most, or if our count of bonds finds none, of the one within 5.5 Å that has the largest initial-state shift, against its own site in the perfect crystal (or, if it's on none, the mean of the sites), in eV", "methods_and_checks": ["Each is a ΔSCF shift in VASP, with a whole core hole, on r²SCAN's structure in a cell of 216 sites, and is positive for a higher binding energy. A small v is a vacancy. This method missed its lab check: r²SCAN's shifts of hosts' atoms were a mean 56% off those measured for the same bonds at surfaces, at interfaces and in films, mostly too large at charged defects and too small at neutral ones, and its shifts of guests were 89% off. That of Si–H in silicon had the wrong sign, and no metal's line was checked."], "members": [{"member": "Ag_Cd(-1)", "note": "The Cd is on or near a site of its own, 4.6 Å from the nearest part of the defect, and has 4 Te at 2.80 to 2.85 Å. It was chosen for its initial-state shift.", "r²SCAN": -0.31, "HSE06": -0.32, "PBEsol": -0.29}, {"member": "Au_Cd(-1)", "note": "The Cd is on or near a site of its own, 4.6 Å from the nearest part of the defect, and has 4 Te at 2.80 to 2.86 Å. It was chosen for its initial-state shift.", "r²SCAN": -0.33, "HSE06": -0.33, "PBEsol": -0.3}, {"member": "Bi_Cd(+1)", "note": "The Cd is on or near a site of its own, 4.7 Å from the nearest part of the defect, and has 4 Te at 2.82 to 2.88 Å. It was chosen for its initial-state shift.", "r²SCAN": 0.28, "HSE06": 0.29, "PBEsol": 0.27}, {"member": "Cu_Cd(-1)", "note": "The Cd is on or near a site of its own, 4.5 Å from the nearest part of the defect, and has 4 Te at 2.82 to 2.86 Å. It was chosen for its initial-state shift.", "r²SCAN": -0.32, "HSE06": -0.32, "PBEsol": -0.29}, {"member": "Ge_Cd(+2)", "note": "The Cd is on or near a site of its own, 4.7 Å from the nearest part of the defect, and has 4 Te at 2.81 to 2.98 Å. It was chosen for its initial-state shift.", "r²SCAN": 0.57, "HSE06": 0.59, "PBEsol": 0.53}, {"member": "Ge_Cd(0)", "note": "The Cd is on or near a site of its own, 4.7 Å from the nearest part of the defect, and has 4 Te at 2.84 Å. It was chosen for its initial-state shift.", "r²SCAN": 0.0, "HSE06": 0.0, "PBEsol": 0.01}, {"member": "Hf_Cd(+2)", "note": "The Cd is on or near a site of its own, 4.7 Å from the nearest part of the defect, and has 4 Te at 2.81 to 2.98 Å. It was chosen for its initial-state shift.", "r²SCAN": 0.57, "HSE06": 0.6, "PBEsol": 0.54}, {"member": "Hg_Cd(0)", "note": "The Cd is on or near a site of its own, 4.6 Å from the nearest part of the defect, and has 4 Te at 2.84 Å. It was chosen for its initial-state shift.", "r²SCAN": -0.01, "HSE06": -0.01, "PBEsol": -0.01}, {"member": "In_Cd(+1)", "note": "The Cd is on or near a site of its own, 4.7 Å from the nearest part of the defect, and has 4 Te at 2.83 to 2.89 Å. It was chosen for its initial-state shift.", "r²SCAN": 0.29, "HSE06": 0.3, "PBEsol": 0.27}, {"member": "Na_Cd(-1)", "note": "The Cd is on or near a site of its own, 4.7 Å from the nearest part of the defect, and has 4 Te at 2.79 to 2.86 Å. It was chosen for its initial-state shift.", "r²SCAN": -0.3, "HSE06": -0.31, "PBEsol": -0.28}, {"member": "Os_Cd(+2)", "note": "The Cd is on or near a site of its own, 4.6 Å from the nearest part of the defect, and has 4 Te at 2.81 to 2.98 Å. It was chosen for its initial-state shift.", "r²SCAN": 0.49, "HSE06": 0.53, "PBEsol": 0.43}, {"member": "Pb_Cd(+2)", "note": "The Cd is on or near a site of its own, 4.7 Å from the nearest part of the defect, and has 4 Te at 2.81 to 2.93 Å. It was chosen for its initial-state shift. With the hole the lowest empty level lies only 0.08 eV in r²SCAN and 0.03 eV in PBEsol above the highest filled one, at this k-point. So some charge may have fallen towards that hole, or another final state may lie close by, and this shift is less sure.", "r²SCAN": 0.53, "HSE06": 0.57, "PBEsol": 0.5}, {"member": "Pb_Cd(0)", "note": "The Cd is on or near a site of its own, 4.7 Å from the nearest part of the defect, and has 4 Te at 2.83 to 2.84 Å. It was chosen for its initial-state shift.", "r²SCAN": -0.01, "HSE06": 0.0, "PBEsol": 0.0}, {"member": "Re_Cd(+1)", "note": "The Cd is on or near a site of its own, 4.6 Å from the nearest part of the defect, and has 4 Te at 2.82 to 2.93 Å. It was chosen for its initial-state shift.", "r²SCAN": 0.21, "HSE06": 0.24, "PBEsol": 0.17}, {"member": "Ru_Cd(+2)", "note": "The Cd is on or near a site of its own, 4.6 Å from the nearest part of the defect, and has 4 Te at 2.81 to 2.97 Å. It was chosen for its initial-state shift.", "r²SCAN": 0.48, "HSE06": 0.53, "PBEsol": 0.42}, {"member": "Sb_Cd(+1)", "note": "The Cd is on or near a site of its own, 4.7 Å from the nearest part of the defect, and has 4 Te at 2.82 to 2.89 Å. It was chosen for its initial-state shift.", "r²SCAN": 0.29, "HSE06": 0.3, "PBEsol": 0.27}, {"member": "Sc_Cd(+1)", "note": "The Cd is on or near a site of its own, 4.7 Å from the nearest part of the defect, and has 4 Te at 2.82 to 2.90 Å. It was chosen for its initial-state shift.", "r²SCAN": 0.3, "HSE06": 0.31, "PBEsol": 0.27}, {"member": "Sn_Cd(+2)", "note": "The Cd is on or near a site of its own, 4.7 Å from the nearest part of the defect, and has 4 Te at 2.81 to 2.96 Å. It was chosen for its initial-state shift.", "r²SCAN": 0.57, "HSE06": 0.59, "PBEsol": 0.53}, {"member": "Sn_Cd(0)", "note": "The Cd is on or near a site of its own, 4.7 Å from the nearest part of the defect, and has 4 Te at 2.83 to 2.84 Å. It was chosen for its initial-state shift.", "r²SCAN": 0.0, "HSE06": 0.0, "PBEsol": 0.01}, {"member": "Ta_Cd(+3)", "note": "The Cd is on or near a site of its own, 4.8 Å from the nearest part of the defect, and has 4 Te at 2.80 to 3.10 Å. It was chosen for its initial-state shift.", "r²SCAN": 0.83, "HSE06": 0.87, "PBEsol": 0.77}, {"member": "Y_Cd(+1)", "note": "The Cd is on or near a site of its own, 4.7 Å from the nearest part of the defect, and has 4 Te at 2.82 to 2.89 Å. It was chosen for its initial-state shift.", "r²SCAN": 0.3, "HSE06": 0.31, "PBEsol": 0.28}, {"member": "Zn_Cd(0)", "note": "The Cd is on or near a site of its own, 4.6 Å from the nearest part of the defect, and has 4 Te at 2.84 to 2.85 Å. It was chosen for its initial-state shift.", "r²SCAN": 0.01, "HSE06": 0.01, "PBEsol": 0.01}, {"member": "Zr_Cd(+2)", "note": "The Cd is on or near a site of its own, 4.7 Å from the nearest part of the defect, and has 4 Te at 2.81 to 2.98 Å. It was chosen for its initial-state shift.", "r²SCAN": 0.57, "HSE06": 0.59, "PBEsol": 0.53}], "agreement": {"margin": 0.1, "all methods": {"on_each_member's_sign": {"agree": 18, "disagree": 0, "too_close_to_tell": 5}, "on_each_pair's_order": {"agree": 201, "disagree": 0, "too_close_to_tell": 52}}, "HSE06 against r²SCAN": {"on_each_member's_sign": {"agree": 18, "disagree": 0, "too_close_to_tell": 5}, "on_each_pair's_order": {"agree": 201, "disagree": 0, "too_close_to_tell": 52}, "mean_difference": 0.0143, "mean_absolute_difference_as_percent_of_the_mean_size": 4.9, "mean_absolute_difference_in_changes_between_members_as_percent_of_their_mean_size": 5.0}, "PBEsol against r²SCAN": {"on_each_member's_sign": {"agree": 18, "disagree": 0, "too_close_to_tell": 5}, "on_each_pair's_order": {"agree": 201, "disagree": 0, "too_close_to_tell": 52}, "mean_difference": -0.0161, "mean_absolute_difference_as_percent_of_the_mean_size": 8.3, "mean_absolute_difference_in_changes_between_members_as_percent_of_their_mean_size": 8.6}}}]}